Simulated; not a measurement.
{"film": "amorphous Ga₂O₃", "defect": "one H in an oxygen vacancy", "series": "Single H atoms in oxygen vacancies in amorphous Ga₂O₃, from site to site", "method": "Plane-wave PAW DFT in our DFT code, at the one k-point (¼, ¼, ¼) and at the film's own fixed lattice. r²SCAN found the structures, with the middle of a smooth cutoff at 330 eV in the searches and then at 540 eV. HSE06, DD-PBE0 and HISS are single points at those structures, at 510 eV. DD-PBE0 has 1/ε∞ = 0.307 of exact exchange, by the film's calculated ε∞, and HISS is a double range-separated hybrid. An even number of electrons was relaxed without spin, and then tested for a lower magnetic state in r²SCAN, but in the hybrids only at saddles with a narrow gap. \"HSE06, relaxed\" is no single point, but has each structure converged again in HSE06. At each charge DFT relaxed starting structures about the site, and for a full shell that stayed there a learned potential proposed more. The lowest form at the site was taken, which needn't be the lowest in the cell. Where hops were searched, it then settled, step by step, into any lower minimum that it reaches with its electrons kept, either over less than 0.2 eV or, if that minimum is no hop away, by a way no higher than its lowest hop. Values are for the settled form unless they say otherwise. Only forms with the H on metal were searched, and a hydroxyl beside trapped electrons may lie lower. Further electrons count as the defect's if a metal within 4.2 Å of the H has a good share of them, so their trap may be a new bond beside it. Some starts at −1 moved metals or an O by 1 to 3 Å to make room for one, and how fast such a form arises is unknown. The learned potential followed up only the first round of those starts, and only where that gave a new or lower form. A hop moves an O or H by over 1.5 Å to another site, or changes what an H is bonded to. It keeps any trapped electrons at every minimum and saddle on its way, and in r²SCAN has a barrier back of at least 0.15 eV. Its barrier is r²SCAN's highest saddle over the start, with no zero-point energy or correction for images. Where it has several, those within 0.1 eV of that one were tested too, and some lower ones, as where its prefactor is large. Its rate adds the waiting time over any of them that lengthens the wait by a quarter or more in some method. An untested one may still be the slowest. A rate is along that one way, and counts no time in any minimum but the start. A hop's end may fall further. A single hop may be undone, so these aren't the activation energies of diffusion. Climbing-image nudged elastic bands (NEBs) ran towards the likeliest neighbouring minima. A saddle was sought at each hump, and any that converged was relaxed down both sides, until saddles, or NEBs with no hump, joined the two ends, or a few rounds had run. The lowest hops found are given, with each sort of end in turn. Rates are from harmonic transition-state theory with quantum modes and no thermal expansion, times Skodje and Truhlar's tunnelling factor for a parabolic barrier. A prefactor is one saddle's rate divided by exp(−barrier/kT), so it includes the zero-point energy, which the barrier leaves out. Every method's rate has r²SCAN's prefactor, in which any other mode within 15 cm⁻¹ of zero counts as 15. The modes are the whole cell's, at the lower cutoff. Structures and charges are r²SCAN's. In, Ga and Zn count as bonded to O within 2.65, 2.35 and 2.5 Å, and to H within 2.45, 2.2 and 2.25. A bond to O is broken or made if it passes that by 0.15 Å on both sides. Coordinates are in Å from the O, the vacant site, the H or the middle of two H.", "film's_making": "The film is modelled by 8 cubic, periodic and stoichiometric cells of 180 atoms, with no surface and no hydrogen of their own. A learned potential cooled each from a melt, at 10 K/ps from 1,900 to 700 K, at no pressure. r²SCAN relaxed the cells to zero pressure, though a cube keeps a shear stress of about 1 GPa, and aged them: it put a vacancy (neutral, and +2) or a proton at each O, or a hydride beside each metal atom, relaxed, undid that and relaxed again, and kept any form that was over 0.04 eV lower with no O–O or metal–metal bond. A wider search can still find lower ones. A sputtered or ALD film isn't made so, and its structure may differ.", "known_errors": "At 34 sites r²SCAN's search was repeated with twice the effort and another seed. Of their 50 lowest barriers, 37 stayed within 0.05 eV. The rest moved by a median of 24%, and three several-fold, mostly as the defect began in another form. At the full cutoff and with opposite finite differences, 12 hops' r²SCAN prefactors moved by 0.08 of a decade (root mean square; 20%), but the harmonic approximation itself wasn't tested. Converged again in cells eight times as large, in r²SCAN at the lower cutoff, 61 barriers moved by 0.10 eV (root mean square; 12% of their mean), and most where the defect rearranges the film widely. Nine more had saddles whose filled level lay over r²SCAN's conduction edge or within 0.3 eV of it, and at least four of those ionised. Even with their electrons kept at the defect, the nine fell by 25% on average (17% in HSE06 at those structures), and two by over 75%. At the same structures, 31 r²SCAN barriers differed in VASP by 0.05 eV (root mean square; 6%). Against the RPA at the same structures, 36 barriers of defects with H were on average 12% lower in r²SCAN, and 7 to 8% in HSE06 and DD-PBE0, while HISS's scattered by 12%. For 24 of bare vacancies, the root mean square difference was 5% in HSE06 and DD-PBE0, 10% in r²SCAN and 14% in HISS.", "lab_check": "We found no measured barrier or rate that is known to be this defect's, so these values are unchecked. Models of films' anneals and transistors' drift that were built on like calculations have missed their tests against measurements.", "cell": {"atoms": "Ga72 O108", "side_Å": 12.91, "film's_density_g/cm³": 5.26}, "site": "cell 6, site 126 (Ga3), an O that was chosen at random, apart from its cell's others", "charges": [{"charge": "+1", "start": {"vacant_O_site_in_the_perfect_film": {"its_metals_(and_how_many_O_each_has)": "Ga at 1.79 Å (4 O), Ga at 1.86 Å (5 O), Ga at 1.98 Å (5 O)", "Bader_charge_e": -1.33, "electron's_potential_energy_over_the_mean_at_O_eV": 0.13}, "hydrogen_is": "H on metal", "hydrogen": [{"nearest_O_Å": 2.23, "its_metals": "Ga at 1.58 Å (3 O), Ga at 1.81 Å (4 O)", "Bader_charge_e": -0.46}]}, "search": "36 relaxations at neighbouring places, 29 NEBs and 28 saddles", "hops": [{"hop": "from H on metal to a hydroxyl", "saddles_on_the_way": 1, "H_moves_Å": [2.38], "film's_change": {"furthest_move": "O by 0.58 Å", "move_over_0.5_Å": "1 O", "bonds_broken": "2 Ga–O"}, "saddle": {"its_unstable_mode_moves_most": "H", "hydrogen": [{"nearest_O_Å": 1.353, "next_O_Å": 2.74, "between_those_O_Å": 2.63, "nearest_O's_metals": "Ga at 1.83 Å (4 O), Ga at 1.91 Å (5 O)", "its_metals": "Ga at 1.80 Å (3 O), Ga at 2.05 Å (3 O)", "Bader_charge_e": -0.01}], "atoms_within_3.5_Å_of_the_moving_H_xyz": "H 0.00 0.00 0.00; O 0.13 -0.32 -1.31; Ga 0.72 1.63 0.21; Ga -0.41 -0.19 2.00; Ga -1.11 -1.65 -1.12; O 0.34 2.29 -1.46; O 2.56 1.26 0.12; O -0.01 -2.85 -0.28; O -2.76 -1.15 -0.49; Ga 0.24 0.61 -2.97; O 0.01 -1.93 2.49; O 0.06 2.98 1.31; O -2.31 -0.18 2.38; O 2.85 -1.68 -0.45; O 0.16 1.07 3.29; Ga 3.31 0.01 -1.06", "imaginary_wavenumber_cm⁻¹": 1307}, "end": {"hydrogen_is": "a hydroxyl", "hydrogen": [{"nearest_O_Å": 0.977, "next_O_Å": 1.86, "between_those_O_Å": 2.83, "nearest_O's_metals": "Ga at 1.88 Å (4 O), Ga at 1.93 Å (5 O)", "Bader_charge_e": 0.61}], "trapped_electrons": {"of_the_highest_filled_level": "Ga with 3 O has 23% (and gains 0.68 e), Ga with 3 O has 19% (and gains 0.57 e)", "closest_of_those_metals": "Ga–Ga at 2.52 Å, against 3.24 in the perfect film"}}, "end_over_the_start_eV": {"r²SCAN": 0.55, "HSE06": 0.48, "DD-PBE0": 0.5, "HISS": 0.52, "HSE06, relaxed": 0.41}, "barrier_eV": {"r²SCAN": 1.38, "HSE06": 1.42, "DD-PBE0": 1.49, "HISS": 1.61, "HSE06, relaxed": 1.42}, "barrier's_range_across_methods": {"eV": 0.23, "percent_of_their_mean": 16}, "zero-point_change_eV": -0.09, "rates": {"100 °C": {"prefactor_THz": 2700.0, "log10_of_the_rate_per_second": {"r²SCAN": -3.2, "HSE06": -3.7, "DD-PBE0": -4.7, "HISS": -6.3, "HSE06, relaxed": -3.7}, "range_in_decades": 3.1, "H's_rate_over_D's": 4.5}, "250 °C": {"prefactor_THz": 740.0, "log10_of_the_rate_per_second": {"r²SCAN": 1.6, "HSE06": 1.2, "DD-PBE0": 0.5, "HISS": -0.7, "HSE06, relaxed": 1.2}, "range_in_decades": 2.2, "H's_rate_over_D's": 2.4}, "400 °C": {"prefactor_THz": 460.0, "log10_of_the_rate_per_second": {"r²SCAN": 4.3, "HSE06": 4.0, "DD-PBE0": 3.5, "HISS": 2.6, "HSE06, relaxed": 4.0}, "range_in_decades": 1.7, "H's_rate_over_D's": 1.9}}}, {"hop": "from H on metal to a hydroxyl", "saddles_on_the_way": 1, "H_moves_Å": [2.87], "film's_change": {"furthest_move": "O by 0.97 Å", "move_over_0.5_Å": "4 O and 3 Ga", "bonds_broken": "2 Ga–O", "bonds_made": "1 Ga–O"}, "saddle": {"its_unstable_mode_moves_most": "H", "hydrogen": [{"nearest_O_Å": 1.427, "next_O_Å": 2.36, "between_those_O_Å": 2.72, "nearest_O's_metals": "Ga at 1.85 Å (4 O), Ga at 1.86 Å (4 O)", "its_metals": "Ga at 1.72 Å (3 O), Ga at 1.87 Å (3 O)", "Bader_charge_e": -0.09}], "atoms_within_3.5_Å_of_the_moving_H_xyz": "H 0.00 0.00 0.00; O 0.21 1.40 0.20; Ga 1.06 -0.30 -1.32; Ga -0.11 -1.57 1.02; O 0.49 -0.33 2.29; Ga -0.25 1.46 2.00; O 0.61 0.87 -2.62; O -2.00 -1.59 1.33; Ga -0.61 3.00 -0.26; O -3.00 0.14 -0.85; O 0.61 -1.69 -2.56; O 2.92 -0.30 -1.13; O -2.11 1.24 1.98; Ga -3.12 -1.55 -0.13", "imaginary_wavenumber_cm⁻¹": 1199}, "end": {"hydrogen_is": "a hydroxyl", "hydrogen": [{"nearest_O_Å": 1.065, "next_O_Å": 1.38, "between_those_O_Å": 2.43, "nearest_O's_metals": "Ga at 1.82 Å (4 O), Ga at 1.87 Å (4 O)", "Bader_charge_e": 0.63}], "trapped_electrons": {"in_a_bond_whose_level_is_mixed_with_r²SCAN's_highest_valence_state,_or_lies_under_it": "Ga with 3 O (and gains 0.63 e), Ga with 3 O (and gains 0.62 e)", "closest_of_those_metals": "Ga–Ga at 2.50 Å, against 3.24 in the perfect film"}}, "end_over_the_start_eV": {"r²SCAN": 0.02, "HSE06": -0.15, "DD-PBE0": -0.15, "HISS": -0.2, "HSE06, relaxed": -0.15}, "barrier_eV": {"r²SCAN": 1.51, "HSE06": 1.52, "DD-PBE0": 1.57, "HISS": 1.66, "HSE06, relaxed": 1.52}, "barrier's_range_across_methods": {"eV": 0.15, "percent_of_their_mean": 10}, "zero-point_change_eV": -0.06, "rates": {"100 °C": {"prefactor_THz": 1600.0, "log10_of_the_rate_per_second": {"r²SCAN": -5.1, "HSE06": -5.3, "DD-PBE0": -6.0, "HISS": -7.2, "HSE06, relaxed": -5.3}, "range_in_decades": 2.0, "H's_rate_over_D's": 3.5}, "250 °C": {"prefactor_THz": 660.0, "log10_of_the_rate_per_second": {"r²SCAN": 0.3, "HSE06": 0.2, "DD-PBE0": -0.3, "HISS": -1.1, "HSE06, relaxed": 0.2}, "range_in_decades": 1.4, "H's_rate_over_D's": 2.1}, "400 °C": {"prefactor_THz": 470.0, "log10_of_the_rate_per_second": {"r²SCAN": 3.4, "HSE06": 3.3, "DD-PBE0": 2.9, "HISS": 2.3, "HSE06, relaxed": 3.3}, "range_in_decades": 1.1, "H's_rate_over_D's": 1.8}}}, {"hop": "from H on metal to a hydroxyl", "saddles_on_the_way": 1, "H_moves_Å": [2.83], "film's_change": {"furthest_move": "O by 0.91 Å", "move_over_0.5_Å": "4 O and 2 Ga", "bonds_broken": "2 Ga–O"}, "saddle": {"its_unstable_mode_moves_most": "H", "hydrogen": [{"nearest_O_Å": 1.426, "next_O_Å": 2.36, "between_those_O_Å": 2.72, "nearest_O's_metals": "Ga at 1.86 Å (4 O), Ga at 1.86 Å (4 O)", "its_metals": "Ga at 1.72 Å (3 O), Ga at 1.87 Å (3 O)", "Bader_charge_e": -0.09}], "atoms_within_3.5_Å_of_the_moving_H_xyz": "H 0.00 0.00 0.00; O 0.21 1.40 0.20; Ga 1.06 -0.30 -1.32; Ga -0.10 -1.57 1.02; O 0.49 -0.33 2.28; Ga -0.24 1.46 2.00; O 0.62 0.88 -2.62; O -1.99 -1.59 1.33; Ga -0.60 3.00 -0.26; O -3.00 0.14 -0.85; O 0.62 -1.69 -2.56; O -2.10 1.24 1.98; O 2.92 -0.31 -1.13; Ga -3.12 -1.55 -0.13", "imaginary_wavenumber_cm⁻¹": 1202}, "end": {"hydrogen_is": "a hydroxyl", "hydrogen": [{"nearest_O_Å": 1.05, "next_O_Å": 1.38, "between_those_O_Å": 2.43, "nearest_O's_metals": "Ga at 1.86 Å (4 O), Ga at 1.91 Å (3 O)", "Bader_charge_e": 0.63}], "trapped_electrons": {"in_a_bond_whose_level_is_mixed_with_r²SCAN's_highest_valence_state,_or_lies_under_it": "Ga with 3 O (and gains 0.66 e), Ga with 3 O (and gains 0.58 e)", "closest_of_those_metals": "Ga–Ga at 2.49 Å, against 3.24 in the perfect film"}}, "end_over_the_start_eV": {"r²SCAN": -0.01, "HSE06": -0.18, "DD-PBE0": -0.18, "HISS": -0.22, "HSE06, relaxed": -0.18}, "barrier_eV": {"r²SCAN": 1.51, "HSE06": 1.52, "DD-PBE0": 1.57, "HISS": 1.66, "HSE06, relaxed": 1.52}, "barrier's_range_across_methods": {"eV": 0.15, "percent_of_their_mean": 10}, "zero-point_change_eV": -0.06, "rates": {"100 °C": {"prefactor_THz": 1300.0, "log10_of_the_rate_per_second": {"r²SCAN": -5.2, "HSE06": -5.4, "DD-PBE0": -6.1, "HISS": -7.3, "HSE06, relaxed": -5.4}, "range_in_decades": 2.1, "H's_rate_over_D's": 3.5}, "250 °C": {"prefactor_THz": 550.0, "log10_of_the_rate_per_second": {"r²SCAN": 0.2, "HSE06": 0.1, "DD-PBE0": -0.4, "HISS": -1.3, "HSE06, relaxed": 0.1}, "range_in_decades": 1.5, "H's_rate_over_D's": 2.2}, "400 °C": {"prefactor_THz": 390.0, "log10_of_the_rate_per_second": {"r²SCAN": 3.3, "HSE06": 3.2, "DD-PBE0": 2.8, "HISS": 2.2, "HSE06, relaxed": 3.2}, "range_in_decades": 1.2, "H's_rate_over_D's": 1.8}}}]}], "note_on_the_runs": "A run of rough relaxations has up to four, with the time of all and the steps of the longest.", "run_times": ["rough r²SCAN relaxations of a search, in our DFT code, 9 runs (180 atoms): 364 to 1,180 s each on 8 vCPUs (AMD EPYC, Intel Xeon).", "rough r²SCAN bands, with their saddles and descents, in our DFT code, 29 runs (180 atoms): 173 to 1,938 s each on 8 vCPUs (AMD EPYC, Intel Xeon).", "r²SCAN saddle search and single point, in our DFT code, 3 runs (180 atoms): 332 to 375 s each on 8 vCPUs (AMD EPYC).", "single points in HSE06, DD-PBE0, HISS, with the search for lower states, in our DFT code, 6 runs (180 atoms): 37 to 48 s each on one H200.", "HSE06 saddle search and single point, in our DFT code, 3 runs (180 atoms): 30 to 46 s each on one H200.", "r²SCAN relaxation and single point, in our DFT code, 3 runs (180 atoms): 154 to 253 s each on 8 vCPUs (AMD EPYC).", "HSE06 relaxation and single point, in our DFT code, 3 runs (180 atoms): 24 to 27 s each on one H200.", "the whole cell's rough r²SCAN force constants, by finite differences, in our DFT code, 4 runs (180 atoms): 171 to 204 s each on one H200."]}